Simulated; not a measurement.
{"property": "how strain changes a point defect's energies", "host": "3C-SiC", "formula": "SiC", "defect": "Al on a site of Si paired with a vacancy of C", "symbol": "Al_Si–v_C", "method": "Plane-wave PAW DFT, in a supercell of 256 sites with one k-point away from Γ, Gaussian smearing of 0.01 eV and no symmetry, at 0 K and without vibrations, dispersion or spin–orbit coupling. Each charge starts from its own lowest site, structure and spin, which a search of many sites, rebonded shapes and random moves had found in r²SCAN and HSE06, without strain and with an older build. Other low shapes or spins were tried again here, and any that came lower was taken. HSE06 relaxed the atoms to 0.005 eV/Å without strain, and to 0.01 at each strain of the series. DD-r²SCAN and r²SCAN each moved the atoms again, without strain. Each method has its own lattice and elastic constants, and its cutoff's middle is 390 eV in HSE06, 450 eV in DD-r²SCAN and 450 eV in r²SCAN. DD-r²SCAN is a dielectric-dependent global hybrid on r²SCAN, whose 15.3% of exact exchange is the inverse of r²SCAN's optical permittivity. G₀W₀ gives only the slope of the host's gap, on r²SCAN's orbitals and lattice and among 6×6×6 k-points. Each relaxed cell was searched for lower electronic states, with an open shell's net spin held. A strained one starts from the unstrained structure and magnetic order, so another form may come lower under strain. Dipoles come from the stress less the perfect supercell's, averaged over the defect's own symmetry. Charged formation energies have Kumagai and Oba's correction, with r²SCAN's static permittivity and its slope in the strain. Their dipoles take the band edge's own slope, in place of the program's estimated offset.", "known_error": "Against measurements, and as a share of their mean size, HSE06 missed the volumes of 12 dopants in Si, Ge, GaAs and diamond by 20% on average, the pressure shifts of 16 levels in Si, Ge, GaAs and InP by 19%, and the traceless dipoles of 6 defects in Si and diamond by 26%, with every clear sign right. Most of those levels' shifts are largely the band's own. No other host was checked, and so no oxide or nitride.", "definitions": "Strain and stress are positive in tension. The conventional cell's a lies along x and its b in the plane of x and y, and tensors are listed as xx, yy, zz, yz, xz and xy. The elastic dipole is minus the formation energy's slope in the strain, with the atoms' chemical potentials fixed. The relaxation volume is that energy's slope in the pressure, where 1 Å³ is 6.24 meV/GPa. It's the crystal's change of volume at a fixed number of sites. An atom's listed neighbours are only its nearest, and may leave out bonds that are over about a tenth longer. So these volumes and the series leave out the new site that a vacancy's atom may take elsewhere, which its formation volume and enthalpy would include. A charged defect's values depend on where its electrons go, and have the Fermi level tied to the valence band's top unless they name the conduction band. Where a strain splits either edge, dipoles and slopes take its mean, while the series takes the highest valence state and the lowest conduction one. Under biaxial strain the crystal is a film on the named plane with a free face, and under uniaxial stress a bar along the named direction with free sides, both by linear elasticity. Slopes are for the printed orientation under each equivalent plane or direction. The series takes at each sign the one that lowers the energy most, as if the defect could turn. Each charge is oriented and turned by itself, so the difference of two charges' printed slopes needn't be a level's.", "notes": [], "host_crystal": {"space_group": "F-43m", "a_b_c_Å": {"HSE06": [4.349, 4.349, 4.349], "DD-r²SCAN": [4.344, 4.344, 4.344], "r²SCAN": [4.357, 4.357, 4.357]}, "volume_per_atom_Å3": {"HSE06": 10.28, "DD-r²SCAN": 10.25, "r²SCAN": 10.34}, "bulk_modulus_GPa": {"HSE06": 232, "DD-r²SCAN": 235, "r²SCAN": 226}, "elastic_constants_in_HSE06_GPa": {"C11": 416, "C12": 140, "C44": 259}, "band_gap_eV": {"HSE06": 2.22, "DD-r²SCAN": 2.6, "r²SCAN": 1.72}, "gap_under_pressure_meV_per_GPa": {"HSE06": -2.6, "DD-r²SCAN": -1.9, "r²SCAN": -2.8, "G₀W₀": -0.7}, "dipole_to_add_per_unit_charge_for_the_conduction_band_in_HSE06_eV": [-0.6, -0.6, -0.6, 0.0, 0.0, 0.0]}, "states": [{"charge": 1, "net_spin_μB": 0, "structure_in_HSE06": {"point_group_within_0.04_Å": "3m", "in_words": "One Al has 3 C at 1.94 Å, and lies on a site of Si, which in the perfect crystal has 4 neighbours at a mean 1.88 Å. A site of C, which in the perfect crystal has 4 neighbours at a mean 1.88 Å, is empty, with 1 Al at 1.96 Å and 3 Si at 1.98 to 1.99 Å from its middle.", "nearest_atoms_Å": ["Al 0.56 0.56 -0.56", "C -0.63 1.65 -1.65", "C 1.65 -0.63 -1.65", "C 1.65 1.65 0.63", "Si 0.58 -1.71 1.71", "Si -1.71 -1.71 -0.58", "Si -1.71 0.58 1.71"]}, "Bader_charges_and_volumes_in_HSE06": "Al +2.19 e and 5.9 Å³; the perfect host's C -2.86 e and 16.3 Å³; the perfect host's Si +2.86 e and 4.3 Å³", "elastic_dipole_eV": {"HSE06": [2.2, 2.2, 2.2, 0.9, 0.9, -0.9], "DD-r²SCAN": [2.4, 2.4, 2.4, 0.9, 0.9, -0.9], "r²SCAN": [2.5, 2.5, 2.5, 1.0, 1.0, -1.0]}, "relaxation_volume_Å3": {"HSE06": 1.5, "DD-r²SCAN": 1.7, "r²SCAN": 1.8}, "relaxation_volume_with_the_Fermi_level_at_the_conduction_band_Å3": {"HSE06": 1.1, "DD-r²SCAN": 1.4, "r²SCAN": 1.3}, "slopes_of_the_formation_energy": {"meV_per_%_of_biaxial_strain": {"(0 0 1), (0 1 0), (1 0 0)": {"HSE06": -29, "DD-r²SCAN": -33, "r²SCAN": -34}}, "meV_per_%_of_strain_under_uniaxial_stress": {"[1 1 0], [1 0 -1], [0 1 -1]": {"HSE06": -7, "DD-r²SCAN": -9, "r²SCAN": -9}, "[1 -1 0], [0 1 1], [1 0 1]": {"HSE06": -23, "DD-r²SCAN": -26, "r²SCAN": -28}}}}, {"charge": 0, "net_spin_μB": 1, "structure_in_HSE06": {"point_group_within_0.04_Å": "m", "in_words": "One Al has 3 C at 1.95 to 1.97 Å, and lies on a site of Si, which in the perfect crystal has 4 neighbours at a mean 1.88 Å. A site of C, which in the perfect crystal has 4 neighbours at a mean 1.88 Å, is empty, with 1 Al at 1.86 Å and 3 Si at 1.89 to 1.97 Å from its middle. The largest moments, in μB, are 0.30 on Si, 0.10 on Si and 0.10 on Si.", "nearest_atoms_Å": ["Al -0.53 -0.53 -0.55", "Si 1.56 -0.54 1.71", "Si -0.54 1.56 1.71", "C 0.60 -1.67 -1.67", "C -1.67 0.60 -1.67", "Si 1.64 1.64 -0.64", "C -1.66 -1.66 0.61"]}, "Bader_charges_and_volumes_in_HSE06": "Al +2.21 e and 5.6 Å³", "elastic_dipole_eV": {"HSE06": [-0.6, -0.6, 6.7, -4.5, -4.5, 2.0], "DD-r²SCAN": [-0.3, -0.3, 7.1, -4.6, -4.6, 1.8], "r²SCAN": [-0.2, -0.2, 6.7, -4.5, -4.5, 1.4]}, "relaxation_volume_Å3": {"HSE06": 1.3, "DD-r²SCAN": 1.5, "r²SCAN": 1.5}, "slopes_of_the_formation_energy": {"meV_per_%_of_biaxial_strain": {"(0 0 1)": {"HSE06": 56, "DD-r²SCAN": 53, "r²SCAN": 48}, "(0 1 0), (1 0 0)": {"HSE06": -65, "DD-r²SCAN": -70, "r²SCAN": -67}}, "meV_per_%_of_strain_under_uniaxial_stress": {"[1 1 0]": {"HSE06": 11, "DD-r²SCAN": 11, "r²SCAN": 12}, "[1 -1 0]": {"HSE06": 48, "DD-r²SCAN": 45, "r²SCAN": 39}, "[1 0 -1], [0 1 -1]": {"HSE06": -77, "DD-r²SCAN": -80, "r²SCAN": -78}, "[0 1 1], [1 0 1]": {"HSE06": 9, "DD-r²SCAN": 6, "r²SCAN": 7}}}}], "levels": [{"transition": "(+1/0)", "above_the_valence_band_eV": {"HSE06": 2.09, "DD-r²SCAN": 2.18, "r²SCAN": 1.65}, "growth_of_its_distance_from_the_valence_band_meV_per_GPa": {"HSE06": -1, "DD-r²SCAN": -1, "r²SCAN": -2}, "growth_of_its_distance_from_the_conduction_band_meV_per_GPa": {"HSE06": -1, "DD-r²SCAN": -1, "r²SCAN": -1}}], "agreement_of_the_methods": "Each of the defect's volumes and slopes has 3 methods. Of the 12 that aren't close to zero, they agree on every sign, and their range is a median 16% of the largest size.", "series_in_HSE06": {"hydrostatic_pressure": {"volume_change_%": [-1.5, 0.0, 1.5], "pressure_GPa": [3.59, 0.0, -3.38], "band_gap_eV": [2.214, 2.224, 2.232], "charge_+1": {"change_in_formation_energy_meV": [28, 0, -38], "the_same_at_the_conduction_band_meV": [19, 0, -30], "mean_distance_from_Al_to_its_3_nearest_C_Å": [1.931, 1.939, 1.947], "mean_distance_from_an_empty_site_of_C_to_its_neighbours_Å": [1.957, 1.978, 1.999]}, "charge_0": {"change_in_formation_energy_meV": [22, 0, -33], "mean_distance_from_Al_to_its_3_nearest_C_Å": [1.951, 1.959, 1.966], "mean_distance_from_an_empty_site_of_C_to_its_neighbours_Å": [1.88, 1.901, 1.921]}, "(+1/0)_above_the_valence_band_eV": [2.087, 2.093, 2.098]}, "biaxial_strain_on_(0 0 1)_unless_another_is_named": {"strain_%": [-2.0, -1.0, 0.0, 1.0, 2.0], "stress_GPa": [-9.89, -4.78, 0.0, 4.47, 8.65], "volume_change_per_unit_strain": 1.33, "band_gap_eV": [2.02, 2.123, 2.224, 2.052, 1.89], "rise_of_the_valence_top_beyond_its_mean_slope_meV": [89, 42, 0, 77, 153], "what_spin–orbit_coupling_would_add_to_that_rise_meV": [-1, -1, 0, -5, -6], "charge_+1": {"change_in_formation_energy_meV": [89, 57, 0, 35, 42], "the_same_at_the_conduction_band_meV": [-114, -43, 0, -137, -291], "mean_distance_from_Al_to_its_3_nearest_C_Å": [1.925, 1.932, 1.939, 1.946, 1.953], "mean_distance_from_an_empty_site_of_C_to_its_neighbours_Å": [1.941, 1.959, 1.978, 1.997, 2.015]}, "charge_0": {"plane": ["(0 0 1)", "(0 0 1)", null, "(0 1 0)", "(0 1 0)"], "change_in_formation_energy_meV": [-206, -80, 0, -78, -176], "mean_distance_from_Al_to_its_3_nearest_C_Å": [1.946, 1.952, 1.959, 1.965, 1.972], "mean_distance_from_an_empty_site_of_C_to_its_neighbours_Å": [1.861, 1.88, 1.901, 1.918, 1.935]}, "(+1/0)_above_the_valence_band_eV": [1.797, 1.956, 2.093, 1.98, 1.874]}, "uniaxial_stress_along_[1 1 0]_unless_another_is_named": {"strain_%": [-1.0, 0.0, 1.0], "stress_GPa": [-5.02, 0.0, 4.76], "volume_change_per_unit_strain": 0.7, "band_gap_eV": [2.122, 2.224, 2.128], "rise_of_the_valence_top_beyond_its_mean_slope_meV": [70, 0, 40], "what_spin–orbit_coupling_would_add_to_that_rise_meV": [-6, 0, -4], "charge_+1": {"direction": ["[1 1 0]", null, "[1 -1 0]"], "change_in_formation_energy_meV": [70, 0, 8], "the_same_at_the_conduction_band_meV": [-31, 0, -88], "mean_distance_from_Al_to_its_3_nearest_C_Å": [1.938, 1.939, 1.946], "mean_distance_from_an_empty_site_of_C_to_its_neighbours_Å": [1.968, 1.978, 1.988]}, "charge_0": {"direction": ["[1 -1 0]", null, "[1 0 -1]"], "change_in_formation_energy_meV": [-60, 0, -92], "mean_distance_from_Al_to_its_3_nearest_C_Å": [1.95, 1.959, 1.965], "mean_distance_from_an_empty_site_of_C_to_its_neighbours_Å": [1.891, 1.901, 1.91]}, "(+1/0)_above_the_valence_band_eV": [1.963, 2.093, 1.993]}}, "run_times": ["r²SCAN relaxation and search for lower states of the perfect supercell, in the DFT code (256 atoms): 128 s on 8 vCPUs (AMD EPYC).", "r²SCAN relaxation, in the DFT code, 4 runs (255 atoms): 72 to 177 s each on 8 vCPUs (AMD EPYC 9755, Intel Xeon).", "HSE06 relaxation and search for lower states of the perfect supercell, in the DFT code (256 atoms): 32 s on one H200.", "HSE06 relaxation and search for lower states, in the DFT code, 2 runs (255 atoms): 27 to 28 s each on one H100.", "HSE06 relaxations and searches for lower states under strain of the perfect supercell, in the DFT code, 4 runs (256 atoms): 43 to 72 s each on one H200.", "HSE06 relaxations and searches for lower states under strain of the perfect supercell, in the DFT code, 2 runs (256 atoms): 42 to 48 s each on one H100.", "HSE06 relaxations and searches for lower states under strain, in the DFT code, 2 runs (255 atoms): 156 to 165 s each on one H100.", "DD-r²SCAN relaxation and search for lower states of the perfect supercell, in the DFT code (256 atoms): 35 s on one H200.", "DD-r²SCAN relaxation and search for lower states, in the DFT code, 2 runs (255 atoms): 32 to 35 s each on one H100.", "r²SCAN relaxation and search for lower states, in the DFT code, 2 runs (255 atoms): 168 to 367 s each on 8 vCPUs (AMD EPYC 9755, Intel Xeon)."]}